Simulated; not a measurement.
{"material": "Pm-3m SrMg(100) on Fm-3m CrN(100)", "family": "metals on semiconductors and insulators", "design": {"substrate": "CrN", "film": "SrMg", "fit": 1}, "method": "One abrupt interface between two stoichiometric slabs in vacuum, at 0 K, with the film strained to the substrate. Indices are on the axes of each space group's standard setting. Each crystal was relaxed beforehand in r²SCAN+rVV10 in VASP. The learned potential PET-MAD ranked its faces and endings, and with D3 chose the arrangement, and but for magnetic metals and some other magnets set the film's thinning and inner displacements and each slab's far face, which DFT holds as they are. r²SCAN+rVV10 in our DFT code (PAW, 480 eV, dipole correction) relaxed up to 6 Å on each side of the interface, and the same atoms of each slab alone, for up to three pairs of endings. The values are those of the pair with the highest work of separation less the cost of its two cuts, which is the potential's less what the bare slabs gain in DFT. Band edges are those of the unstrained bulk crystals in HSE06, plus any spin–orbit shift from r²SCAN in VASP, lined up by the atoms' potentials in each slab's middle, and followed to the interface along any field there.", "check_against_measurements": {"summary": "The barriers were compared with published measurements on 249 pairs, whatever face was measured and with a pair's two barriers related by its measured gap, and were 0.45 eV off for electrons and 0.53 for holes (root mean square), with the largest misses on wide gaps. Their differences between two substrates under one metal beat predicting none, though for electrons only narrowly without the gaps of over 5 eV, but those between two metals on one substrate didn't: they were 0.44 eV off against 0.38, though 70% of those measured at 0.2 eV or more had the right sign. The works were compared with those of 62 pairs, mostly from liquid drops on ceramics or glass and then raised by 28% (the median by which the solid metals' calculated surface energies exceed their liquids' measured surface tensions), and were 0.76 J/m² too high on average, most of all on nitrides, SiC and diamond, and their differences were worse than predicting none (1.04 against 0.54 J/m²). The dipole is unchecked. Where two metals' barriers were calculated to differ by 0.65 eV or more, the measured difference was typically a third of that, so a ranking of metals is the calculation's, and may not hold in real contacts. The 25 electron barriers that were calculated at 0.6 eV or less, with 1.5 eV or more for holes, were 0.5 eV too low on average. About a fifth of the library was added after this comparison: most of its magnets, ordered alloys and semimetals, every crystal of over 24 atoms, and those with Pr, Nd or a noble gas. Eleven electron barriers with those metals, seven of them Cr's, were then 0.77 eV off, or 0.43 without Cr on BN, which was 2.2 eV too low. Three more were stopped unfinished.", "properties": {"electron barrier": {"bar": "missed, with an error in a change of substrate of 0.63 eV, against a bar of 0.40 and 1.31 for predicting no change", "least_change_taken_as_resolved": "0.65 eV"}, "hole barrier": {"bar": "missed, with an error in a change of substrate of 0.80 eV, against a bar of 0.40 and 1.71 for predicting no change", "least_change_taken_as_resolved": "0.8 eV"}}, "failed": {"a barrier's change between two metals on one substrate": "an error of 0.44 eV, against a bar of 0.40 and 0.38 for predicting no change", "work of separation": "an error in a change of 1.04 J/m², against a bar of 0.45 and 0.54 for predicting no change"}}, "known_limit": "Against measurements of liquid metals on crystals with a gap, this method's works of separation did worse than predicting no change. They are those of ideal, clean faces, and can be many times the measured ones, above all on diamond, SiC and nitrides. Our DFT code often warns that a k-mesh, which is shifted off Γ, lacks the crystal's symmetry. For 107 bulk crystals with that warning, the HSE06 gaps were within 0.1 eV of VASP's. Its effect on the slabs is untested.", "warnings": ["Real CrN has another antiferromagnetic order than this one.", "HSE06 can miss a magnet's gap by over 1 eV. It makes those of iron(III)'s and chromium(III)'s oxides too wide, and those of manganese(II)'s compounds too narrow.", "Nothing tests how far the two crystals would react in time, or whether this interface could be grown. Other faces, endings or oxygen contents can give very different values."], "caution": "Some of these results are doubtful; see the notes after them.", "substrate": {"formula": "CrN", "space_group": "Fm-3m", "lattice_lengths_A": [4.15, 4.15, 4.15], "face": "(100)", "cells_in_the_ending": 1, "outer_planes_before_relaxing": "Cr₂N₂, Cr₂N₂ at 2.1 Å", "on_the_relaxed_bare_face": "each element's outermost atom lies at a depth of 0.0 Å for N and 0.1 Å for Cr", "space_group_note": "The group is that without the spins. The cell was relaxed in a magnetic order of lower symmetry.", "hse06_gap_eV": 1.62, "r2scan_rvv10_gap_without_spin_orbit_coupling_eV": 0.29, "spin_orbit_coupling_included": false, "bare_ionisation_energy_eV": 4.9, "bare_electron_affinity_eV": 3.28}, "film": {"formula": "SrMg", "space_group": "Pm-3m", "lattice_lengths_A": [4.179, 4.179, 4.179], "face": "(100)", "cells_in_the_ending": 1, "outer_planes_before_relaxing": "Mg, Sr at 2.1 Å", "on_the_relaxed_bare_face": "each element's outermost atom lies at a depth of 0.0 Å for Mg and 2.1 Å for Sr", "note": "The lattice lengths are the unstrained crystal's, and the bare levels the strained film's.", "bare_work_function_eV": 3.43}, "fit": "2 cells of SrMg(100) on 2 of CrN(100), with [01-1] along [01-1], in 34.4 Å² and 100 atoms; the film is strained by +1.0% and −2.5% in the plane and +0.8% along its normal", "values": {"electron_barrier_eV": 0.68, "hole_barrier_eV": 0.93, "work_of_separation_J_per_m2": 1.79, "shortest_distance_across_A": 2.05, "interface_dipole_eV": -0.53}, "standard_errors": {}, "definitions": {"electron_barrier_eV": "The substrate's conduction edge less the Fermi level.", "hole_barrier_eV": "The Fermi level less the substrate's valence edge.", "work_of_separation_J_per_m2": "The energy to part the interface into two relaxed slabs, with the film still strained.", "shortest_distance_across_A": "The shortest distance between an atom of the substrate and one of the film.", "interface_dipole_eV": "How far joining raises the film's levels against the substrate's, from where a common vacuum level puts them."}, "search": ["the learned potential PET-MAD, with D3's dispersion, relaxed 32 placings of 2 pairs of endings, and has a work of separation of 1.03 J/m² for this one", "CrN ends, before relaxing and in one cell of its face, in Cr₂N₂, Cr₂N₂ at 2.1 Å", "SrMg ends, before relaxing and in one cell of its face, in Mg, Sr at 2.1 Å", "the potential has no spin, and was given Al in place of Cr", "in the search, magnetic CrN kept its bulk's structure throughout"], "other_endings": ["in the same DFT with SrMg ending in Sr, Mg at 2.1 Å, which ranks 0.57 J/m² behind: electron barrier 0.53 eV, hole barrier 1.09 eV, dipole −1.02 eV and work of separation 1.23 J/m², with a bare work function of 2.79 eV for SrMg and Sr–N nearest across (its joined cell's furthest atom, of Sr, moved 0.18 Å; less sure, for states deep in a bare slab's gap)"], "bonding": "shortest distance across 2.05 Å (Mg–N, the film's atom first); contacts within 1.17 times their covalent radii and 0.7 Å of both atoms' shortest: Mg–N 5.8 per nm² at 2.05 Å", "magnetism": ["bulk CrN is antiferromagnetic, with 2.8 µB on Cr, which came lowest from 3 collinear starts in VASP's r²SCAN before it was relaxed, by 23 meV for each magnetic atom; longer and non-collinear orders weren't tried, and the real crystal's may differ", "in our DFT code's spheres, which differ from VASP's, its magnetic atoms nearest the interface have 2.4 µB on Cr, against 2.3 µB on Cr at the bare face; inside the slab they have 2.4 µB on Cr", "CrN's cells are counted as magnetic ones, and its slab's moments needn't cancel", "with spins started as in the bulk, the joined cell has 0.0 µB, and its parts 0.0"], "moments_of_the_structures_atoms_bohr_magnetons": [2.42, -0.0, -2.42, 0.0, 2.35, 0.04, -2.35, -0.04, 2.37, -0.0, -2.37, 0.0, 2.36, -0.0, -2.36, 0.0, 2.36, 0.0, -2.36, -0.0, 2.36, 0.0, -2.36, -0.0, 2.37, 0.0, -2.37, -0.0, 2.35, -0.0, -2.35, 0.0, 2.35, 0.0, -2.35, -0.0, 2.32, 0.0, -2.31, -0.0, 2.45, 0.01, -2.44, -0.0, 2.42, -0.0, -2.42, 0.0, 2.35, 0.04, -2.35, -0.04, 2.37, -0.0, -2.37, 0.0, 2.36, -0.0, -2.36, 0.0, 2.36, 0.0, -2.36, -0.0, 2.36, 0.0, -2.36, -0.0, 2.37, 0.0, -2.37, -0.0, 2.35, -0.0, -2.35, 0.0, 2.35, 0.0, -2.35, -0.0, 2.31, 0.0, -2.32, -0.0, 2.45, 0.0, -2.45, -0.01, 0.0, 0.0, -0.0, -0.0, 0.0, 0.0, 0.0, -0.0, 0.0, 0.0, -0.0, -0.0], "structure": {"cell_A": [[0.0, 5.765, 0.0], [-5.971, 0.0, 0.0], [0.0, 0.0, 46.08]], "symbols": "Cr N Cr N Cr N Cr N Cr N Cr N Cr N Cr N Cr N Cr N Cr N Cr N Cr N Cr N Cr N Cr N Cr N Cr N Cr N Cr N Cr N Cr N Cr N Cr N Cr N Cr N Cr N Cr N Cr N Cr N Cr N Cr N Cr N Cr N Cr N Cr N Cr N Cr N Cr N Cr N Cr N Cr N Cr N Cr N Sr Mg Sr Mg Sr Mg Sr Mg Sr Mg Sr Mg", "substrate_atoms": 88, "positions_from_the_learned_potential_A": [[-0.0, 1.84, 6.58], [-1.49, 3.28, 6.58], [-0.0, 4.72, 6.58], [-1.49, 0.4, 6.58], [-1.49, 3.38, 8.65], [-0.0, 4.83, 8.65], [-1.49, 0.5, 8.65], [-0.0, 1.94, 8.65], [-0.0, 4.93, 10.72], [-1.49, 0.61, 10.72], [-0.0, 2.05, 10.72], [-1.49, 3.49, 10.72], [-1.49, 0.71, 12.79], [-0.0, 2.15, 12.79], [-1.49, 3.59, 12.79], [-0.0, 5.03, 12.79], [-0.0, 2.26, 14.87], [-1.49, 3.7, 14.87], [-0.0, 5.14, 14.87], [-1.49, 0.82, 14.87], [-1.49, 3.8, 16.94], [-0.0, 5.24, 16.94], [-1.49, 0.92, 16.94], [-0.0, 2.36, 16.94], [-0.0, 5.35, 19.01], [-1.49, 1.02, 19.01], [-0.0, 2.47, 19.01], [-1.49, 3.91, 19.01], [-1.49, 1.13, 21.08], [-0.0, 2.57, 21.08], [-1.49, 4.01, 21.08], [-0.0, 5.45, 21.08], [-0.0, 2.67, 23.16], [-1.49, 4.12, 23.16], [-0.0, 5.56, 23.16], [-1.49, 1.23, 23.16], [-1.49, 4.22, 25.23], [0.0, 5.66, 25.23], [-1.49, 1.34, 25.23], [-0.0, 2.78, 25.23], [-2.99, -0.0, 27.3], [-1.49, 1.44, 27.3], [-2.99, 2.88, 27.3], [-1.49, 4.32, 27.3], [-2.99, 1.84, 6.58], [-4.48, 3.28, 6.58], [-2.99, 4.72, 6.58], [-4.48, 0.4, 6.58], [-4.48, 3.38, 8.65], [-2.99, 4.83, 8.65], [-4.48, 0.5, 8.65], [-2.99, 1.94, 8.65], [-2.99, 4.93, 10.72], [-4.48, 0.61, 10.72], [-2.99, 2.05, 10.72], [-4.48, 3.49, 10.72], [-4.48, 0.71, 12.79], [-2.99, 2.15, 12.79], [-4.48, 3.59, 12.79], [-2.99, 5.03, 12.79], [-2.99, 2.26, 14.87], [-4.48, 3.7, 14.87], [-2.99, 5.14, 14.87], [-4.48, 0.82, 14.87], [-4.48, 3.8, 16.94], [-2.99, 5.24, 16.94], [-4.48, 0.92, 16.94], [-2.99, 2.36, 16.94], [-2.99, 5.35, 19.01], [-4.48, 1.02, 19.01], [-2.99, 2.47, 19.01], [-4.48, 3.91, 19.01], [-4.48, 1.13, 21.08], [-2.99, 2.57, 21.08], [-4.48, 4.01, 21.08], [-2.99, 5.45, 21.08], [-2.99, 2.67, 23.16], [-4.48, 4.12, 23.16], [-2.99, 5.56, 23.16], [-4.48, 1.23, 23.16], [-4.48, 4.22, 25.23], [-2.99, 5.66, 25.23], [-4.48, 1.34, 25.23], [-2.99, 2.78, 25.23], [0.0, 0.0, 27.3], [-4.48, 1.44, 27.3], [0.0, 2.88, 27.3], [-4.48, 4.32, 27.3], [-4.49, 1.43, 39.5], [-1.5, 1.43, 37.41], [-4.48, 1.44, 35.31], [-1.51, 1.43, 33.18], [-4.5, 1.44, 31.1], [-1.55, 1.44, 29.43], [-1.5, 4.31, 39.5], [-4.49, 4.32, 37.41], [-1.5, 4.32, 35.31], [-4.47, 4.33, 33.18], [-1.48, 4.32, 31.08], [-4.43, 4.32, 29.43]], "relaxed_positions_A": [[0.0, 1.84, 6.58], [-1.49, 3.28, 6.58], [0.0, 4.72, 6.58], [-1.49, 0.4, 6.58], [-1.49, 3.38, 8.65], [0.0, 4.83, 8.65], [-1.49, 0.5, 8.65], [0.0, 1.94, 8.65], [0.0, 4.93, 10.72], [-1.49, 0.61, 10.72], [0.0, 2.05, 10.72], [-1.49, 3.49, 10.72], [-1.49, 0.71, 12.79], [0.0, 2.15, 12.79], [-1.49, 3.59, 12.79], [0.0, 5.03, 12.79], [0.0, 2.26, 14.87], [-1.49, 3.7, 14.87], [0.0, 5.14, 14.87], [-1.49, 0.82, 14.87], [-1.49, 3.8, 16.94], [0.0, 5.24, 16.94], [-1.49, 0.92, 16.94], [0.0, 2.36, 16.94], [0.0, 5.35, 19.01], [-1.49, 1.02, 19.01], [0.0, 2.47, 19.01], [-1.49, 3.91, 19.01], [-1.49, 1.13, 21.08], [0.0, 2.57, 21.08], [-1.49, 4.01, 21.08], [0.0, 5.45, 21.08], [0.0, 2.67, 23.16], [-1.49, 4.11, 23.14], [-0.0, 5.55, 23.16], [-1.49, 1.23, 23.15], [-1.49, 4.2, 25.25], [0.0, 5.66, 25.23], [-1.49, 1.32, 25.23], [-0.0, 2.78, 25.23], [-2.98, -0.0, 27.28], [-1.49, 1.45, 27.28], [-2.99, 2.88, 27.28], [-1.49, 4.34, 27.29], [-2.99, 1.84, 6.58], [-4.48, 3.28, 6.58], [-2.99, 4.72, 6.58], [-4.48, 0.4, 6.58], [-4.48, 3.38, 8.65], [-2.99, 4.83, 8.65], [-4.48, 0.5, 8.65], [-2.99, 1.94, 8.65], [-2.99, 4.93, 10.72], [-4.48, 0.61, 10.72], [-2.99, 2.05, 10.72], [-4.48, 3.49, 10.72], [-4.48, 0.71, 12.79], [-2.99, 2.15, 12.79], [-4.48, 3.59, 12.79], [-2.99, 5.03, 12.79], [-2.99, 2.26, 14.87], [-4.48, 3.7, 14.87], [-2.99, 5.14, 14.87], [-4.48, 0.82, 14.87], [-4.48, 3.8, 16.94], [-2.99, 5.24, 16.94], [-4.48, 0.92, 16.94], [-2.99, 2.36, 16.94], [-2.99, 5.35, 19.01], [-4.48, 1.02, 19.01], [-2.99, 2.47, 19.01], [-4.48, 3.91, 19.01], [-4.48, 1.13, 21.08], [-2.99, 2.57, 21.08], [-4.48, 4.01, 21.08], [-2.99, 5.45, 21.08], [-2.99, 2.67, 23.16], [-4.48, 4.11, 23.15], [-2.98, 5.55, 23.16], [-4.48, 1.23, 23.14], [-4.48, 4.21, 25.23], [-2.99, 5.66, 25.23], [-4.48, 1.32, 25.25], [-2.98, 2.78, 25.23], [-0.0, -0.0, 27.28], [-4.48, 1.45, 27.29], [0.0, 2.88, 27.28], [-4.47, 4.34, 27.28], [-4.49, 1.43, 39.42], [-1.5, 1.43, 37.33], [-4.48, 1.44, 35.23], [-1.5, 1.43, 33.08], [-4.48, 1.44, 31.0], [-1.5, 1.43, 29.32], [-1.5, 4.32, 39.42], [-4.48, 4.32, 37.33], [-1.49, 4.32, 35.23], [-4.47, 4.32, 33.08], [-1.49, 4.32, 31.0], [-4.47, 4.32, 29.32]], "largest_force_eV_per_A": 0.046}, "notes_on_the_results": {"warnings": ["Alone, the slab of CrN has states deep in its gap, as a face that isn't fully reconstructed does. Its bare levels, the dipole and the work may therefore be far from a real surface's, and so may the line-up where the crystals hardly bond."]}, "run_times": ["structure search with the learned potential PET-MAD and D3 (100 atoms): 96 s on 16 vCPUs (Intel Xeon).", "r²SCAN+rVV10 potentials and edges of a bulk crystal in our DFT code (4 atoms): 5 s on 16 vCPUs (AMD EPYC).", "HSE06 band edges of a bulk crystal in our DFT code (4 atoms): 26 s on 16 vCPUs (Intel Xeon).", "r²SCAN+rVV10 relaxation of a slab in our DFT code, 4 runs (12 to 100 atoms): 19 to 11,378 s each on 16 vCPUs (AMD EPYC, Intel Xeon).", "r²SCAN+rVV10 single point of a slab in our DFT code (100 atoms): 1,007 s on 60 vCPUs (AMD EPYC).", "r²SCAN+rVV10 relaxation of a slab in our DFT code, 2 runs (88 to 100 atoms): 1,243 to 3,736 s each on 16 vCPUs (AMD EPYC).", "r²SCAN+rVV10 single point of a slab in our DFT code (88 atoms): 132 s on 16 vCPUs (AMD EPYC).", "r²SCAN+rVV10 single point of a slab in our DFT code, 2 runs (12 atoms): 18 to 19 s each on 16 vCPUs (AMD EPYC).", "r²SCAN+rVV10 single point of a slab in our DFT code (100 atoms): 1,089 s on 60 vCPUs (Intel Xeon)."]}